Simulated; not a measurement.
{"formula": "La5Ir3Ga2", "space_group": "I2_13", "property": "Bader charges", "method": {"name": "r²SCAN, with Bader's analysis of the density", "program": "our DFT code", "known_error": "In our tests on over 100 crystals, our DFT code's and VASP's mean charges of an element differed by 0.01 e in the median, and by about 0.3 e at most, in perchlorates, where our DFT code's match a calculation with all the electrons."}, "notes": ["Sites are numbered by element in the order of the structure's list, and are given only where an element's atoms differ by 0.05 e or more.", "A Bader charge is not an oxidation state: in a salt it's usually smaller, and in an alloy it also counts how the atoms share the space.", "Our own script averages the atoms' charges, and gives any maximum of the density on a bond between two like atoms of a non-metal or metalloid to those atoms.", "Electrons between the atoms, as in an electride, count as an atom's unless the density has a maximum there.", "The values leave out spin–orbit coupling."], "structure": {"cell": {"a": 9.977}, "sites": [["La", "8a", 0.111, 0.111, 0.111], ["La", "12b", 0.4387, 0, 0.25], ["Ir", "12b", 0.8727, 0, 0.25], ["Ga", "8a", 0.3025, 0.3025, 0.3025]], "relaxed_in": "r²SCAN", "starting_structure": "a guess, made by putting other elements into another crystal's structure, and relaxing or resizing it with learned potentials"}, "values": {"mean_charges_e": {"La": 1.25, "Ir": -1.9, "Ga": -0.29}, "charges_of_unlike_sites_e": {"La1": 1.17, "La2": 1.31}, "mean_basin_volumes_Å3": {"La": 23.5, "Ir": 29.7, "Ga": 20.8}}, "ground_state": {"method": "r²SCAN", "program": "our DFT code", "energy_above_hull_meV_per_atom": 0, "magnetic_order": "none"}, "run_times": {"this_property": ["Our DFT code, r²SCAN single point with Bader charges (20 atoms, 6×6×6 k-mesh): 42 s on 16 vCPUs (Intel Xeon)."]}}